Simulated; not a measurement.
{"formula": "Ti4VRh3", "space_group": "I4/mmm", "property": "orbital make-up of the electronic states", "method": {"name": "r²SCAN, with Löwdin's projections of the states", "program": "our DFT code", "known_error": "In our tests on 61 crystals, our DFT code and VASP agreed within 0.05 eV on a centre and 1 point on a share nine times in ten, but another choice of orbitals often changes a share by 10 to 60% of itself, and typically moves a centre by 0.1 eV, or by 0.3 for an early metal's d and 0.7 for a metal's p."}, "notes": ["Our DFT code projects the states on free atoms' orbitals, made orthogonal by Löwdin's method, and our own script averages over energy, so counts and shares are approximate.", "A shell's centre is the mean energy of the middle 80% of its filled states, over all its element's atoms, and its marks are the means around their 10% and 90% points. Its count includes its share of the bonds, so a formally empty shell has one too.", "Energies are from the Fermi level, and states are counted down to −12 eV, or −17 for Ti 3d and V 3d. A shell may have gaps between its marks, so its centre is a mean and needn't be a level. Weight in a distant band can pull a mark far out, and the centre too.", "Densities of states are of both spins, and are converged to about 5%, except beside narrow peaks and in dips. Those at the Fermi level are averaged over about 0.1 eV, so beside a steep edge they take in its tail.", "The rest of the states lies in shells that aren't named, such as most elements' outer s, or in no orbital, as between the atoms. Most metals' empty p shells aren't projected on, so their neighbours' counts and shares take in part of that weight."], "values": {"filled_shells": {"Ti 3d": {"electrons_per_atom": 2.8, "centre_eV": -2.24, "lower_mark_eV": -4.5, "upper_mark_eV": -0.5}, "V 3d": {"electrons_per_atom": 4.1, "centre_eV": -0.99, "lower_mark_eV": -3.4, "upper_mark_eV": -0.2}, "Rh 4d": {"electrons_per_atom": 8.3, "centre_eV": -3.59, "lower_mark_eV": -4.8, "upper_mark_eV": -2.0}}, "states_at_the_fermi_level_per_eV_per_atom": 0.37, "mean_states_per_eV_per_atom_in_ranges_from_the_fermi_level": {"−1.5 to 0 eV": 0.88, "−0.3 to 0 eV": 0.67, "0 to 0.3 eV": 0.48, "0 to 1.5 eV": 1.29}, "shares_at_the_fermi_level_percent": {"Ti 3d": 39, "V 3d": 26, "Rh 4d": 21, "the rest": 14}, "states_at_the_fermi_level_per_eV_per_atom_of_its_element": {"Ti 3d": 0.28, "V 3d": 0.75, "Rh 4d": 0.21}}, "structure": {"cell": {"a": 4.355, "c": 12.296}, "sites": [["Ti", "8g", 0, 0.5, 0.1222], ["V", "2a", 0, 0, 0], ["Rh", "2b", 0, 0, 0.5], ["Rh", "4e", 0, 0, 0.2514]], "relaxed_in": "r²SCAN", "starting_structure": "a guess, made by putting other elements into another crystal's structure, and relaxing or resizing it with learned potentials"}, "ground_state": {"method": "r²SCAN", "program": "our DFT code", "energy_above_hull_meV_per_atom": 0, "magnetic_order": "none"}, "notes_on_the_results": {"notes": ["Within 1.5 eV of the Fermi level the density of states, per eV and atom and averaged over about 0.1 eV, is highest (1.74) at +0.90 eV. Within 1.5 eV of the Fermi level it is lowest (0.36) at +0.05 eV."]}, "run_times": {"this_property": ["Our DFT code, r²SCAN single point with density of states (8 atoms, 9×9×9 k-mesh, 16×16×16 k-mesh for the density of states): 21 s on 16 vCPUs (AMD EPYC)."]}}